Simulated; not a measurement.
{"property": "how strain changes a point defect's energies", "host": "polar orthorhombic HfO2", "formula": "HfO2", "defect": "Si on a site of Hf paired with Sr on a site of Hf", "symbol": "Si_Hf–Sr_Hf", "method": "Plane-wave PAW DFT, in a supercell of 144 sites with one k-point away from Γ, Gaussian smearing of 0.01 eV and no symmetry, at 0 K and without vibrations, dispersion or spin–orbit coupling. Each charge starts from its own lowest site, structure and spin, which a search of many sites, rebonded shapes and random moves had found in r²SCAN and HSE06, without strain and with an older build. HSE06 relaxed the atoms to 0.005 eV/Å without strain, and to 0.01 at each strain of the series. DD-r²SCAN and r²SCAN each moved the atoms again, without strain. Each method has its own lattice and elastic constants, and its cutoff's middle is 510 eV in HSE06, 570 eV in DD-r²SCAN and 570 eV in r²SCAN. DD-r²SCAN is a dielectric-dependent global hybrid on r²SCAN, whose 21.2% of exact exchange is the inverse of r²SCAN's optical permittivity. Each relaxed cell was searched for lower electronic states. A strained one starts from the unstrained structure and magnetic order, so another form may come lower under strain. Dipoles come from the stress less the perfect supercell's, averaged over the defect's own symmetry. Charged formation energies have Kumagai and Oba's correction, with r²SCAN's static permittivity and its slope in the strain. Their dipoles take the band edge's own slope, in place of the program's estimated offset.", "known_error": "Against measurements, and as a share of their mean size, HSE06 missed the volumes of 12 dopants in Si, Ge, GaAs and diamond by 20% on average, the pressure shifts of 16 levels in Si, Ge, GaAs and InP by 19%, and the traceless dipoles of 6 defects in Si and diamond by 26%, with every clear sign right. Most of those levels' shifts are largely the band's own. No other host was checked, and so no oxide or nitride.", "definitions": "Strain and stress are positive in tension. The conventional cell's a lies along x and its b in the plane of x and y, and tensors are listed as xx, yy, zz, yz, xz and xy. The elastic dipole is minus the formation energy's slope in the strain, with the atoms' chemical potentials fixed. The relaxation volume is that energy's slope in the pressure, where 1 Å³ is 6.24 meV/GPa. It's the crystal's change of volume at a fixed number of sites. An atom's listed neighbours are only its nearest, and may leave out bonds that are over about a tenth longer. A charged defect's values depend on where its electrons go, and have the Fermi level tied to the valence band's top unless they name the conduction band. Where a strain splits either edge, dipoles and slopes take its mean, while the series takes the highest valence state and the lowest conduction one. Under biaxial strain the crystal is a film on the named plane with a free face, and under uniaxial stress a bar along the named direction with free sides, both by linear elasticity. The values hold only for the printed form and its copies under the host's symmetry. Any form on an unlike site or along an unlike bond wasn't strained, though it can lie close in energy and have slopes of the other sign.", "notes": ["By the search it can also take the charge -4 and 0, at which it wasn't strained."], "host_crystal": {"space_group": "Pca2_1", "a_b_c_Å": {"HSE06": [5.245, 5.034, 5.061], "DD-r²SCAN": [5.226, 5.017, 5.043], "r²SCAN": [5.246, 5.03, 5.059]}, "volume_per_atom_Å3": {"HSE06": 11.14, "DD-r²SCAN": 11.02, "r²SCAN": 11.12}, "bulk_modulus_GPa": {"HSE06": 222, "DD-r²SCAN": 235, "r²SCAN": 223}, "elastic_constants_in_HSE06_GPa": {"C11": 384, "C12": 146, "C13": 108, "C22": 425, "C23": 134, "C33": 416, "C44": 100, "C55": 93, "C66": 137}, "band_gap_eV": {"HSE06": 6.09, "DD-r²SCAN": 6.9, "r²SCAN": 4.94}, "gap_under_pressure_meV_per_GPa": {"HSE06": 8.8, "DD-r²SCAN": 11.3, "r²SCAN": 11.1}, "dipole_to_add_per_unit_charge_for_the_conduction_band_in_HSE06_eV": [-0.1, 2.9, 3.4, 0.0, 0.0, 0.0]}, "states": [{"charge": -2, "net_spin_μB": 0, "structure_in_HSE06": {"point_group_within_0.1_Å": "1", "in_words": "One Si has 4 O at 1.66 to 1.72 Å, and lies 0.55 Å from a site of Hf, which in the perfect crystal has 7 neighbours at a mean 2.15 Å. One Sr has 7 O at 2.34 to 2.52 Å and 1 Si at 3.31 Å, and lies 0.23 Å from a site of Hf, which in the perfect crystal has 7 neighbours at a mean 2.15 Å. The host's other largest moves are O by 0.72 Å, O by 0.56 Å and O by 0.43 Å.", "nearest_atoms_Å": ["Si -1.27 1.04 0.18", "Sr 1.27 -1.04 -0.18", "O 0.08 1.01 -0.78", "O -2.08 -0.15 -0.65", "O -0.67 0.40 1.60", "O -2.33 2.21 0.85", "O -0.12 -2.32 1.20", "O 3.31 -0.15 -0.96", "O 2.01 -0.16 1.93", "O -0.31 -2.32 -1.51", "O 2.58 -2.70 -1.53", "O 2.69 -2.65 1.15", "O 0.08 3.29 -1.65"]}, "Bader_charges_and_volumes_in_HSE06": "Si +3.27 e and 3.1 Å³; Sr +1.60 e and 14.3 Å³; the perfect host's Hf +2.78 e and 9.7 Å³; the perfect host's O -1.39 e and 11.9 Å³", "elastic_dipole_eV": {"HSE06": [10.9, 18.6, 16.5, -8.8, 5.9, 8.3], "DD-r²SCAN": [11.3, 18.9, 16.7, -8.8, 6.2, 8.6], "r²SCAN": [11.0, 18.4, 16.3, -8.3, 5.9, 8.2]}, "relaxation_volume_Å3": {"HSE06": 10.8, "DD-r²SCAN": 10.5, "r²SCAN": 10.8}, "relaxation_volume_with_the_Fermi_level_at_the_conduction_band_Å3": {"HSE06": 8.0, "DD-r²SCAN": 6.9, "r²SCAN": 7.2}, "slopes_of_the_formation_energy": {"meV_per_%_of_biaxial_strain": {"(0 0 1)": {"HSE06": -199, "DD-r²SCAN": -202, "r²SCAN": -196}}, "meV_per_%_of_strain_under_uniaxial_stress": {"[1 0 0]": {"HSE06": -27, "DD-r²SCAN": -26, "r²SCAN": -26}}}}], "agreement_of_the_methods": "Each of the defect's volumes and slopes has 3 methods. Of the 4 that aren't close to zero, they agree on every sign, and their range is a median 4% of the largest size.", "series_in_HSE06": {"hydrostatic_pressure": {"volume_change_%": [-1.5, 0.0, 1.5], "pressure_GPa": [3.48, 0.0, -3.15], "band_gap_eV": [6.121, 6.085, 6.062], "charge_-2": {"change_in_formation_energy_meV": [215, 0, -227], "mean_distance_from_Si_to_its_4_nearest_O_Å": [1.677, 1.676, 1.676], "mean_distance_from_Sr_to_its_7_nearest_O_Å": [2.415, 2.428, 2.441]}}, "biaxial_strain_on_(0 0 1)": {"strain_%": [-2.0, -1.0, 0.0, 1.0, 2.0], "stress_GPa": [-10.51, -5.04, 0.0, 4.52, 8.34], "volume_change_per_unit_strain": 1.42, "band_gap_eV": [6.093, 6.098, 6.085, 6.081, 6.102], "rise_of_the_valence_top_beyond_its_mean_slope_meV": [17, -2, 0, -3, -18], "charge_-2": {"change_in_formation_energy_meV": [226, 168, 0, -222, -488], "mean_distance_from_Si_to_its_4_nearest_O_Å": [1.682, 1.678, 1.676, 1.674, 1.671], "mean_distance_from_Sr_to_its_7_nearest_O_Å": [2.404, 2.416, 2.428, 2.441, 2.454]}}, "uniaxial_stress_along_[1 0 0]": {"strain_%": [-1.0, 0.0, 1.0], "stress_GPa": [-3.36, 0.0, 3.11], "volume_change_per_unit_strain": 0.54, "band_gap_eV": [6.071, 6.085, 6.102], "charge_-2": {"change_in_formation_energy_meV": [18, 0, -35], "mean_distance_from_Si_to_its_4_nearest_O_Å": [1.677, 1.676, 1.675], "mean_distance_from_Sr_to_its_7_nearest_O_Å": [2.425, 2.428, 2.431]}}}, "run_times": ["HSE06 relaxation and search for lower states of the perfect supercell, in the DFT code (144 atoms): 43 s on one H200.", "HSE06 relaxation and search for lower states, in the DFT code (144 atoms): 43 s on one H100.", "HSE06 relaxations and searches for lower states under strain of the perfect supercell, in the DFT code, 3 runs (144 atoms): 71 to 142 s each on one H200.", "HSE06 relaxations and searches for lower states under strain, in the DFT code (144 atoms): 281 s on one H100.", "DD-r²SCAN relaxation and search for lower states of the perfect supercell, in the DFT code (144 atoms): 57 s on one H100.", "DD-r²SCAN relaxation and search for lower states, in the DFT code (144 atoms): 69 s on one H100.", "r²SCAN relaxation and search for lower states of the perfect supercell, in the DFT code (144 atoms): 171 s on 16 vCPUs (AMD EPYC).", "r²SCAN relaxation and search for lower states, in the DFT code (144 atoms): 254 s on 16 vCPUs (Intel Xeon 6975P-C)."]}